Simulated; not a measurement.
{"property": "cleavage with guests", "host": "RuAl", "host_structure": "B2", "plane": "(1 1 0)", "guest": "O between sites", "coverage": "1.99 per nm², which is 1 in 4 of the plane's own cells", "series": ["The cleavage of B2 RuAl on (1 1 0), with guests between sites, 1 in 4 cells", "The cleavage of B2 RuAl on (1 1 0), with O between sites"], "definition": "The guests lie in an ordered sheet at the cut. The work of separation is the energy to part the crystal at a cut, per unit area, and so is the sum of the two new faces' energies. The rigid one moves the two sides apart with no atom relaxed, and the traction is its slope with the opening. The relaxed work's change for each guest is the guest's energy on the new face less that in the crystal, which is the segregation energy in Rice and Wang's theory of embrittlement. A negative one weakens the crystal. The number of guests is fixed, as in a fast fracture, and every cell is neutral. The relaxed work takes them from their lowest form in the crystal to their lowest on a face, and the rigid one parts the crystal as it has relaxed around them. The rigid values are those of one cut. The cut one layer further along, or one that leaves the guests on the other half, can be weaker. Other defects of the same atoms in the crystal, such as a guest on a host atom's site, with that atom pushed out, weren't searched, and may be lower. The z axis is the plane's normal, so a slab's upper face is (1 1 0).", "method": "r²SCAN in VASP 6.6.1 (a patched build), on 56 sites that are 14.8 Å thick, in a cell of 7.30 × 7.30 Å at 71°, with about 12.5 Å of vacuum once they're apart. The learned potential PET-MAD ranked the plane's cuts, of which r²SCAN's lowest was taken, and searched the clean faces for a reconstruction in this cell. It then relaxed the guest from a grid over the faces and from just under them, and from the crystal's empty spheres near the cut, in 173 relaxations. r²SCAN relaxed the lowest forms, and every value and structure here is DFT's. In the crystal the plane's lattice and the cell's lean were held, and its height relaxed on the coarser mesh, so the traction at no opening isn't quite zero. The guest was given no moment of its own in its relaxations. In the guest's relaxations, the host's own atoms were given moments only on a face whose clean form has some. Proposed forms in which a layer peels off were left out, since in a metastable crystal they begin another phase. So were clean faces on which the search's heat or hard shakes had put an atom on another element's site, or sunk one metal below another, which takes diffusion. The slab's middle, with 8 of its atoms, was held as in the crystal. The rest was relaxed on 12 k-points, and the energy is on 32 k-points, with Methfessel–Paxton smearing of 0.2 eV and, where its faces differ, a dipole correction. A relaxation had that only if the slab has a gap and its two vacuum levels differ by over 1 eV. The closed cell has the same points in the plane, and its cut was opened by lengthening its third vector, with fewer points along that as it opens, which can move the curve's tail by up to 3% of the work. All values are from plane waves to 600 eV and the PAW datasets Ru_sv_GW, Al and O_GW_new. Stresses were corrected for the basis's Pulay stress. Moments, parallel on each face, were tried on any d elements among the atoms that lose bonds. A magnetic state is given if it's over 4 meV lower, so where moments are just setting in, a traction can be too high by a few per cent of the peak. PBEsol, RPBE and r²SCAN+rVV10 repeated the key energies, and the traction at r²SCAN's peak, as single points on its structures, strained to their own lattices, but for r²SCAN+rVV10, which is on r²SCAN's. The other functionals had the starting moments of r²SCAN's magnetic states, and tried no others. Bader's charges are from critic2. Neighbours are listed out to 3.15 Å, or to 1.22 times the nearest one's distance if that is more, and gaps are those on the k-mesh. There is no spin–orbit coupling, zero-point motion or temperature.", "known_errors": "Values of this sort haven't been checked against measurements. In a few tests, a finer k-mesh, a thicker slab or single points in a second code, our DFT code, moved a guest's change in the relaxed work by about 0.01 eV, or under 1% of its cell's work. A harder search of 9 random cases moved none by over 0.01 eV. Those forms are included, but a face, or a guest on a site, may have a lower one too. The changes in the rigid work and the traction depend far more on the guest's form, and on how it lies to the cut: with N in AlN, two equally low forms give the first as 0.0 and −1.0 eV. ", "doubts": ["Some of these results are doubtful; see the notes after them."], "change_in_the_relaxed_work_eV_per_guest": {"r2SCAN": -2.16, "PBEsol": -2.32, "RPBE": -2.39, "r2SCAN+rVV10": -2.13}, "agreement_on_that_change": "The methods agree on the sign. They span 0.26 eV, or 12% of their mean size.", "change_in_the_relaxed_work_percent": {"r2SCAN": -14.2, "PBEsol": -14.6, "RPBE": -18.0, "r2SCAN+rVV10": -12.5}, "change_in_the_rigid_work_eV_per_guest": {"r2SCAN": -1.41, "PBEsol": -1.53, "RPBE": -1.71, "r2SCAN+rVV10": -1.35}, "change_in_the_peak_traction_percent": {"r2SCAN": -3.9, "PBEsol": -3.1, "RPBE": -5.2, "r2SCAN+rVV10": -3.4}, "agreement_on_the_traction's_change": "The methods agree on the sign. They span 2.1 percentage points, or 54% of their mean size.", "relaxed_work_of_separation_J_per_m2": {"with_guests": {"r2SCAN": 4.18, "PBEsol": 4.32, "RPBE": 3.38, "r2SCAN+rVV10": 4.76}, "clean": {"r2SCAN": 4.87, "PBEsol": 5.06, "RPBE": 4.12, "r2SCAN+rVV10": 5.44}}, "peak_traction_GPa": {"with_guests": {"r2SCAN": 34.0, "PBEsol": 33.8, "RPBE": 28.5, "r2SCAN+rVV10": 35.4}, "clean": {"r2SCAN": 35.3, "PBEsol": 34.9, "RPBE": 30.1, "r2SCAN+rVV10": 36.6}}, "cut": {"bonds_broken_in_the_cell": "16 Ru–Al of 2.58 Å, 8 Ru–Ru of 2.98 Å, 8 Al–Al of 2.98 Å", "outermost_atoms": "4 Ru + 4 Al on both faces", "gap_between_its_atomic_planes_ang": 2.11}, "perfect_crystal_r2SCAN": {"space_group": "Pm-3m (221)", "conventional_cell_to_which_the_indices_refer": {"a_ang": 2.981}, "atoms": [{"element": "Ru", "neighbours_ang": "8 Al at 2.582, 6 Ru at 2.981", "bader_charge_e": -2.05}, {"element": "Al", "neighbours_ang": "8 Ru at 2.582, 6 Al at 2.981", "bader_charge_e": 2.05}]}, "guest_in_the_crystal_r2SCAN": {"distance_from_the_cut's_middle_ang": 0.0, "neighbours_ang": "2 Al at 1.820, 4 Ru at 2.149", "bader_charge_e": -1.41, "expansion_along_the_normal_ang": 0.1, "starts_on_the_coarser_mesh": [{"start": "one of the search's", "ended": "as the one given"}, {"start": "a shake of the best", "energy_eV": 0.0}], "structure": {"cell_ang": [[5.962, -4.216, 0.0], [5.962, 4.216, 0.0], [0.0, -2.108, 14.856]], "atoms_ang": ["Ru 0.039 2.096 1.073", "Al -1.490 0.041 1.046", "Ru 0.015 4.205 3.238", "Al -1.490 2.065 3.213", "Ru 0.000 6.319 5.333", "Al -1.490 4.210 5.332", "Ru -0.006 8.444 7.435", "Al -1.490 6.335 7.443", "Ru 0.000 10.570 9.537", "Al -1.490 8.456 9.558", "Ru 0.015 12.684 11.632", "Al -1.490 10.598 11.628", "Ru 0.039 14.793 13.797", "Al -1.490 12.887 13.570", "Ru 2.957 2.128 1.102", "Al 1.491 -0.014 1.097", "Ru 2.984 4.180 3.188", "Al 1.481 2.082 3.219", "Ru 2.979 6.324 5.321", "Al 1.509 4.214 5.329", "Ru 2.978 8.444 7.435", "Al 1.490 6.337 7.435", "Ru 2.979 10.564 9.549", "Al 1.472 8.460 9.541", "Ru 2.984 12.709 11.682", "Al 1.500 10.592 11.651", "Ru 2.957 14.761 13.768", "Al 1.490 12.687 13.773", "Ru 5.986 2.128 1.102", "Al 4.471 -0.214 1.300", "Ru 5.959 4.180 3.188", "Al 4.471 2.075 3.242", "Ru 5.964 6.324 5.321", "Al 4.471 4.217 5.312", "Ru 5.965 8.444 7.435", "Al 4.471 6.338 7.427", "Ru 5.964 10.564 9.549", "Al 4.471 8.463 9.538", "Ru 5.959 12.709 11.682", "Al 4.471 10.608 11.657", "Ru 5.986 14.761 13.768", "Al 4.471 12.632 13.824", "Ru 8.904 2.096 1.073", "Al 7.452 -0.014 1.097", "Ru 8.928 4.205 3.238", "Al 7.462 2.082 3.219", "Ru 8.943 6.319 5.333", "Al 7.434 4.214 5.329", "Ru 8.949 8.444 7.435", "Al 7.452 6.337 7.435", "Ru 8.943 10.570 9.537", "Al 7.471 8.460 9.541", "Ru 8.928 12.684 11.632", "Al 7.443 10.592 11.651", "Ru 8.904 14.793 13.797", "Al 7.453 12.687 13.773", "O -7.452 1.067 0.007"]}}, "guest_on_a_face_r2SCAN": {"face": "upper", "height_over_the_host's_outermost_atom_ang": 1.04, "neighbours_ang": "1 Al at 1.798, 2 Ru at 2.006", "bader_charge_e": -1.19, "moment_muB": 0.0, "work_function_eV": {"upper_face": 4.95, "lower_face": 4.79}, "moment_muB_per_cell": 1.26, "starts_on_the_coarser_mesh": [{"start": "one of the search's", "ended": "as the one given"}, {"start": "one of the search's", "energy_eV": 0.07, "face": "upper", "height_over_the_host's_outermost_atom_ang": 0.94, "neighbours_ang": "2 Al at 1.824, 1 Ru at 2.325, 1 Ru at 2.337, 1 Ru at 3.115", "moment_muB": 0.0}, {"start": "a shake of the best", "energy_eV": 0.0}], "structure": {"cell_ang": [[5.962, -4.216, 0.0], [5.962, 4.216, 0.0], [0.0, 0.0, 25.1]], "atoms_ang": ["Ru 0.001 2.111 6.253", "Al -1.490 0.003 6.295", "Ru 0.000 4.221 8.375", "Al -1.490 2.113 8.355", "Ru 0.000 6.329 10.459", "Al -1.490 4.220 10.467", "Ru 0.000 8.431 12.574", "Al -1.490 6.324 12.574", "Ru -0.003 10.535 14.688", "Al -1.490 8.430 14.691", "Ru -0.009 12.663 16.766", "Al -1.490 10.534 16.815", "Ru -0.020 14.726 18.928", "Al -1.490 12.548 18.828", "Ru 2.979 2.112 6.252", "Al 1.492 0.004 6.298", "Ru 2.982 4.222 8.373", "Al 1.492 2.113 8.352", "Ru 2.980 6.328 10.458", "Al 1.491 4.220 10.466", "Ru 2.981 8.431 12.574", "Al 1.491 6.324 12.574", "Ru 2.984 10.540 14.682", "Al 1.486 8.430 14.687", "Ru 2.991 12.637 16.801", "Al 1.484 10.548 16.773", "Ru 2.890 14.787 18.888", "Al 1.481 12.667 18.831", "Ru 5.965 2.112 6.252", "Al 4.472 0.004 6.299", "Ru 5.962 4.222 8.373", "Al 4.472 2.113 8.352", "Ru 5.964 6.328 10.458", "Al 4.472 4.220 10.466", "Ru 5.962 8.431 12.574", "Al 4.472 6.324 12.574", "Ru 5.960 10.540 14.682", "Al 4.472 8.430 14.668", "Ru 5.953 12.637 16.801", "Al 4.472 10.546 16.781", "Ru 6.053 14.787 18.888", "Al 4.472 12.852 18.904", "Ru 8.942 2.111 6.253", "Al 7.452 0.004 6.298", "Ru 8.943 4.221 8.375", "Al 7.452 2.113 8.352", "Ru 8.943 6.329 10.459", "Al 7.453 4.220 10.466", "Ru 8.943 8.431 12.574", "Al 7.453 6.324 12.574", "Ru 8.947 10.535 14.688", "Al 7.458 8.430 14.687", "Ru 8.952 12.663 16.766", "Al 7.459 10.548 16.773", "Ru 8.964 14.726 18.928", "Al 7.463 12.667 18.831", "O 4.472 2.967 19.964"]}}, "clean_slab_r2SCAN": {"work_function_eV": 4.8, "moment_muB_per_cell": 2.61, "largest_move_from_the_crystal's_sites_ang": 0.04}, "rigid_opening_with_guests_r2SCAN": {"columns": ["opening_ang", "energy_J_per_m2", "traction_GPa", "largest_moment_muB"], "rows": ["0 | 0.0 | -0.07 | –", "0.25 | 0.386 | 27.0 | –", "0.45 | 1.01 | 33.9 | –", "0.5 | 1.179 | 34.0 | 0.28", "0.65 | 1.68 | 32.6 | 0.46", "0.9 | 2.424 | 26.6 | 0.53", "1.4 | 3.409 | 14.0 | 0.48", "2.2 | 4.097 | 4.86 | 0.49", "apart | 4.425 | – | 0.49"]}, "rigid_opening_clean_r2SCAN": {"columns": ["opening_ang", "energy_J_per_m2", "traction_GPa", "largest_moment_muB"], "rows": ["0 | 0.0 | 0.04 | –", "0.25 | 0.389 | 27.1 | –", "0.45 | 1.019 | 34.6 | –", "0.53 | 1.299 | 35.3 | –", "0.65 | 1.712 | 34.2 | 0.27", "0.9 | 2.511 | 29.4 | 0.34", "1.4 | 3.653 | 16.9 | 0.35", "2.2 | 4.492 | 5.88 | 0.33", "apart | 4.876 | – | 0.32"]}, "notes_on_the_results": {"doubts": ["From either of two starts, a single point for PBEsol's value kept under half the moments of the state that it repeats, so it may be another magnetic state's.", "From either of two starts, a single point for RPBE's value kept under half the moments of the state that it repeats, so it may be another magnetic state's.", "r²SCAN gave the host's atoms at the faces moments of up to 0.49 μB, though the crystal isn't a magnet. It tends to overstate metals' magnetism."]}, "run_times": ["r²SCAN relaxation of the crystal, in VASP (2 atoms): 242 s on 16 vCPUs (AMD EPYC).", "a search of cuts and their faces on the learned potential PET-MAD (14 atoms): 96 s on 16 vCPUs (AMD EPYC).", "r²SCAN relaxation of a slab, in VASP, 2 runs (14 atoms): 678 to 755 s each on 16 vCPUs (AMD EPYC, Intel Xeon).", "r²SCAN relaxation of a slab, from a shake, in VASP (14 atoms): 1,520 s on 16 vCPUs (AMD EPYC).", "a search of faces in a wider cell on the learned potential PET-MAD (56 atoms): 302 s on 16 vCPUs (AMD EPYC).", "r²SCAN relaxation of a slab, in VASP, 5 runs (56 to 57 atoms): 4,438 to 14,259 s each on 32 vCPUs (AMD EPYC, Intel Xeon).", "r²SCAN relaxation of a slab, from a shake, in VASP, 2 runs (56 to 57 atoms): 9,713 to 13,866 s each on 32 vCPUs (AMD EPYC, Intel Xeon).", "a search of a guest's sites on the learned potential PET-MAD (56 atoms): 175 s on 16 vCPUs (Intel Xeon).", "r²SCAN single point of the closed cell, in VASP, 3 runs (56 to 57 atoms): 1,090 to 3,032 s each on 32 vCPUs (AMD EPYC, Intel Xeon).", "r²SCAN single point of a slab, in VASP, 6 runs (56 to 57 atoms): 4,129 to 15,269 s each on 32 vCPUs (AMD EPYC, Intel Xeon).", "r²SCAN single point of a partly opened cut, in VASP, 14 runs (56 to 57 atoms): 1,566 to 17,852 s each on 32 vCPUs (AMD EPYC, Intel Xeon).", "PBEsol relaxation of the crystal, in VASP (2 atoms): 28 s on 16 vCPUs (AMD EPYC).", "PBEsol single point of the closed cell, in VASP, 2 runs (56 to 57 atoms): 920 to 1,448 s each on 32 vCPUs (AMD EPYC).", "PBEsol single point of a slab, in VASP, 8 runs (56 to 57 atoms): 2,849 to 10,195 s each on 32 vCPUs (AMD EPYC, Intel Xeon).", "PBEsol single point of a partly opened cut, in VASP, 3 runs (56 to 57 atoms): 1,486 to 5,058 s each on 32 vCPUs (AMD EPYC, Intel Xeon).", "RPBE relaxation of the crystal, in VASP (2 atoms): 31 s on 16 vCPUs (AMD EPYC).", "RPBE single point of the closed cell, in VASP, 2 runs (56 to 57 atoms): 760 to 1,445 s each on 32 vCPUs (Intel Xeon).", "RPBE single point of a slab, in VASP, 8 runs (56 to 57 atoms): 4,161 to 9,041 s each on 32 vCPUs (AMD EPYC, Intel Xeon).", "RPBE single point of a partly opened cut, in VASP, 3 runs (56 to 57 atoms): 1,496 to 6,181 s each on 32 vCPUs (AMD EPYC, Intel Xeon).", "r²SCAN+rVV10 single point of the closed cell, in VASP, 2 runs (56 to 57 atoms): 1,321 to 1,974 s each on 32 vCPUs (AMD EPYC, Intel Xeon).", "r²SCAN+rVV10 single point of a slab, in VASP, 6 runs (56 to 57 atoms): 3,779 to 13,369 s each on 32 vCPUs (AMD EPYC, Intel Xeon).", "r²SCAN+rVV10 single point of a partly opened cut, in VASP, 2 runs (56 to 57 atoms): 1,692 to 5,576 s each on 32 vCPUs (AMD EPYC, Intel Xeon).", "a search of a guest's sites under the faces on the learned potential PET-MAD (56 atoms): 43 s on 16 vCPUs (AMD EPYC).", "a search of a guest's sites in the crystal on the learned potential PET-MAD (56 atoms): 207 s on 16 vCPUs (AMD EPYC).", "r²SCAN relaxation of the crystal with its guest, in VASP (57 atoms): 2,733 s on 32 vCPUs (AMD EPYC).", "r²SCAN relaxation of the crystal with its guest, from a shake, in VASP (57 atoms): 5,916 s on 32 vCPUs (AMD EPYC)."]}